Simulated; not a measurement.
{"formula": "La3IrGa3Si2", "space_group": "P-62m", "property": "orbital make-up of the electronic states", "method": {"name": "r²SCAN, with Löwdin's projections of the states", "program": "our DFT code", "known_error": "In our tests on 61 crystals, our DFT code and VASP agreed within 0.05 eV on a centre and 1 point on a share nine times in ten, but another choice of orbitals often changes a share by 10 to 60% of itself, and typically moves a centre by 0.1 eV, or by 0.3 for an early metal's d and 0.7 for a metal's p."}, "notes": ["Our DFT code projects the states on free atoms' orbitals, made orthogonal by Löwdin's method, and our own script averages over energy, so counts and shares are approximate.", "A shell's centre is the mean energy of the middle 80% of its filled states, over all its element's atoms, and its marks are the means around their 10% and 90% points. Its count includes its share of the bonds, so a formally empty shell has one too.", "Energies are from the Fermi level, and states are counted down to −12 eV, or −17 for La 5d, Ga 4s, Ga 4p and Si 3p. A shell may have gaps between its marks, so its centre is a mean and needn't be a level. Weight in a distant band can pull a mark far out, and the centre too.", "Densities of states are of both spins, and are converged to about 5%, except beside narrow peaks and in dips. Those at the Fermi level are averaged over about 0.1 eV, so beside a steep edge they take in its tail.", "The rest of the states lies in shells that aren't named, such as most elements' outer s, or in no orbital, as between the atoms. Most metals' empty p shells aren't projected on, so their neighbours' counts and shares take in part of that weight.", "The d shell of La is wide enough to take in part of the neighbours' states, so its weight in the filled states and at the Fermi level can be too high.", "The f shell of La is empty in the free atom, so its count is mixed in from other states, and its weight in the filled states and at the Fermi level depends much on the projection.", "These states are calculated without spin–orbit coupling, which would split Ir 5d."], "values": {"filled_shells": {"La 5d": {"electrons_per_atom": 2.2, "centre_eV": -2.67, "lower_mark_eV": -7.2, "upper_mark_eV": -0.5}, "La 4f": {"electrons_per_atom": 0.2, "centre_eV": -1.95, "lower_mark_eV": -4.8, "upper_mark_eV": -0.5}, "Ir 5d": {"electrons_per_atom": 7.9, "centre_eV": -2.81, "lower_mark_eV": -4.4, "upper_mark_eV": -1.6}, "Ga 4s": {"electrons_per_atom": 1.1, "centre_eV": -6.63, "lower_mark_eV": -9.1, "upper_mark_eV": -2.7}, "Ga 4p": {"electrons_per_atom": 2.0, "centre_eV": -3.26, "lower_mark_eV": -7.7, "upper_mark_eV": -0.8}, "Si 3p": {"electrons_per_atom": 2.8, "centre_eV": -2.24, "lower_mark_eV": -5.2, "upper_mark_eV": -1.0}}, "states_at_the_fermi_level_per_eV_per_atom": 0.27, "mean_states_per_eV_per_atom_in_ranges_from_the_fermi_level": {"−1.5 to 0 eV": 0.47, "−0.3 to 0 eV": 0.31, "0 to 0.3 eV": 0.35, "0 to 1.5 eV": 0.58}, "shares_at_the_fermi_level_percent": {"La 5d": 54, "Ga 4p": 19, "Ir 5d": 7, "Si 3p": 6, "La 4f": 6, "Ga 4s": 1, "the rest": 6}, "states_at_the_fermi_level_per_eV_per_atom_of_its_element": {"La 5d": 0.43, "La 4f": 0.047, "Ir 5d": 0.17, "Ga 4s": 0.01, "Ga 4p": 0.15, "Si 3p": 0.076}}, "structure": {"cell": {"a": 7.243, "c": 4.356}, "sites": [["La", "3f", 0.4096, 0, 0], ["Ir", "1a", 0, 0, 0], ["Ga", "3g", 0.7769, 0, 0.5], ["Si", "2d", "1/3", "2/3", 0.5]], "relaxed_in": "r²SCAN", "starting_structure": "a guess, made by putting other elements into a known structure and scaling its cell"}, "ground_state": {"method": "r²SCAN", "program": "our DFT code", "energy_above_hull_meV_per_atom": 168, "magnetic_order": "none"}, "notes_on_the_results": {"notes": ["Within 1.5 eV of the Fermi level the density of states, per eV and atom and averaged over about 0.1 eV, is highest (1.47) at the upper end of that range. Within 1.5 eV of the Fermi level it is lowest (0.27) at +0.05 eV."]}, "run_times": {"this_property": ["Our DFT code, r²SCAN single point with density of states (9 atoms, 288 k-points, 1,815-point k-mesh for the density of states): 31 s on 16 vCPUs (Intel Xeon)."]}}